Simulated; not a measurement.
{"title": "Native point defects in TiSi2", "crystal": {"formula": "TiSi2", "structure": "C54", "space group": "Fddd (70)", "r²SCAN conventional cell's edges in Å, and its angles": [4.779, 8.228, 8.522, 90.0, 90.0, 90.0]}, "method": "Plane-wave PAW DFT in our DFT code, in a periodic cell of 96 sites, at the perfect crystal's lattice at 0 K, with no spin–orbit coupling or zero-point energy. The learned potential PET-MAD proposed the starting structures, and gives none of the values. Structures and vibrations are r²SCAN's, without spin, with 0.25 eV of Gaussian smearing and k-points about 0.25 Å⁻¹ apart. Energies are single points on an interpolated mesh that is three times as fine, extrapolated from 0.15 eV of smearing to none, each with a search for lower electronic and magnetic states at 0.38 Å⁻¹. PBEsol and RPBE take those structures, scaled to their own volumes of the crystal. The smooth cutoff's middle is 360 eV in r²SCAN and 360 eV in the others. Each energy is corrected to zero pressure, by r²SCAN's stress and bulk modulus. The vibrations of 1 higher form were run separately, in 5 minutes on an H100, and aren't among its listed runs.", "lab_check": "This method missed its lab check. The main method differed from the measured values of 12 energies of vacancies' formation and migration by 12% on average; 5 elements' activation energies of self-diffusion by 3% on average; 5 elements' diffusion coefficients at high temperatures by a factor of 6.9 on average (all too low); 7 tracers' activation energies in compounds by 27% on average (5 too high); and 4 tracers' diffusion coefficients in compounds by a factor of 110 on average (all too low). Those are in Al, Co, Cu, Mo, MoSi2, Ni2Si, Ni3Al, NiAl, TiAl and W, and we found no firm value for Ru, Rh or Ir. Only the compounds' tracers were outside our limits. Compounds were taken as exactly stoichiometric, though a slight excess of one element can move their energies by more than these misses.", "our_tests": "In r²SCAN, in five or six crystals of high symmetry, cells of over twice the size moved 24 single defects' formation energies by 2% on average (0.13 eV at most), and 10 vacancies' barriers by 2% (0.08 eV). One of those cells' 9 searches for an interstitial missed its lowest form, by 0.2 eV. Denser k-points moved such energies by under 1% on average, and prefactors by up to threefold. A second search, on another potential, repeated 20 of 20 defects' barriers, and VASP's single points differed on 13 by under 1% on average (0.04 eV at most). A search can still miss a lower form or route. ", "about": "Defects are dilute and in equilibrium, which a real film may be far from at 400 °C or less. All methods take their entropies from r²SCAN's classical harmonic vibrations, with any under 1.0 THz raised to that, and with an even thermal expansion to first order. Electrons' and spins' entropies are left out. A compound's formation energies are effective ones: the slope of the Arrhenius plot of a defect's number at 300 °C, at a fixed composition, which is about zero for the defect that holds an excess. An excess of either element is held in solution, though a real crystal may shed it as another phase. Lengths are in Å, volumes in Å³, charges in e and moments in μB. Bader charges are rough, and are left out where the program found their basins unstable.", "search": "Each unlike site's vacancy or antisite was shaken, and an extra atom was tried in the holes and as dumbbells. DFT relaxed the lowest few of each. A compound's vacancy may fall lower by taking in an atom of the other element, which isn't sought here.", "supercell": [[0.0, 8.2276, 8.5219], [0.0, -8.2276, 8.5219], [9.5573, -8.2276, 0.0]], "perfect crystal, in r²SCAN": {"Si": {"mean Bader charge": -0.62, "mean Bader volume": 16.1}, "Ti": {"mean Bader charge": 1.25, "mean Bader volume": 9.7}}, "sets of far-apart defects that keep the composition, eV": {"the vacancies of one formula unit": {"r²SCAN": 7.53, "PBEsol": 7.99, "RPBE": 6.97}, "one antisite of each kind": {"r²SCAN": 5.56, "PBEsol": 5.35, "RPBE": 5.11}, "Ti's vacancy and interstitial": {"r²SCAN": 6.41, "PBEsol": 6.62, "RPBE": 6.11}, "Si's vacancy and interstitial": {"r²SCAN": 4.8, "PBEsol": 5.2, "RPBE": 4.65}}, "defects": [{"defect": "Si vacancy", "stoichiometric": {"effective formation energy, eV": {"r²SCAN": 2.46, "PBEsol": 2.73, "RPBE": 2.33}, "log10 of its share of the sites at 400 °C": {"r²SCAN": -16.8, "PBEsol": -18.6, "RPBE": -15.8}}, "0.2 at.% more Si": {"effective formation energy, eV": {"r²SCAN": 3.53, "PBEsol": 3.67, "RPBE": 3.27}, "log10 of its share of the sites at 400 °C": {"r²SCAN": -22.8, "PBEsol": -23.8, "RPBE": -20.8}}, "0.2 at.% more Ti": {"effective formation energy, eV": {"r²SCAN": 1.68, "PBEsol": 1.88, "RPBE": 1.56}, "log10 of its share of the sites at 400 °C": {"r²SCAN": -12.3, "PBEsol": -13.8, "RPBE": -11.4}}, "r²SCAN relaxation volume": -0.2, "in r²SCAN": {"parts": [{"part": "Si vacancy", "neighbours": {"Ti": "2 at 2.53, 2 at 2.75, 1 at 2.80", "Si": "2 at 2.53, 1 at 2.60, 2 at 2.71"}, "neighbours in the perfect cell": {"Si": "2 at 2.52, 1 at 2.67, 2 at 2.79", "Ti": "2 at 2.55, 2 at 2.74, 1 at 2.78"}, "neighbours' mean Bader charges": {"Ti": 1.26, "Si": -0.69}}]}, "structure": {"elements, in order": "Si63Ti32", "positions": [[8.3625, -4.9063, 6.3914], [0.0042, 1.3228, 8.5389], [0.0006, 6.8877, 8.5165], [8.3569, -11.6188, 10.6526], [8.3588, -8.9479, 10.6639], [-0.0013, -2.7855, 12.7818], [0.0065, 2.7776, 12.7863], [5.9765, -3.4021, 6.3949], [5.9734, -0.7232, 6.39], [7.1692, -2.7855, 8.5229], [7.1615, -13.6776, 8.5185], [5.9774, -7.5041, 10.6466], [5.9806, -4.8342, 10.6452], [7.1688, -6.8918, 12.7844], [7.1894, -9.5241, 4.277], [8.3683, -3.3911, 10.6521], [8.3664, -8.948, 2.119], [0.0008, -2.7773, 4.2601], [-0.0289, 2.7396, 4.2866], [8.3626, -7.5105, 14.9133], [8.3625, -13.0816, 6.3914], [-0.001, -6.8918, 8.5204], [-0.0214, -1.2965, 8.506], [1.1905, 0.7236, 2.1364], [1.1872, -4.8343, 10.6596], [2.3931, 1.3357, 4.2615], [2.3835, -1.3389, 12.7835], [1.1921, -3.3878, 6.3906], [1.1304, -0.6785, 6.4056], [2.3854, -2.7791, 8.52], [2.3898, 2.7709, 8.5229], [3.5846, 0.7176, 6.3913], [3.5947, -4.8264, 14.9146], [4.7802, 1.3355, 8.5227], [4.7963, -9.5571, 8.5129], [3.5839, -3.3989, 10.6524], [3.584, -0.7198, 10.6524], [4.7824, -2.779, 12.7847], [4.7783, -5.4566, 4.26], [5.9825, 0.7305, 10.6608], [5.9701, -4.832, 2.1322], [7.1641, -6.905, 4.2447], [7.1672, -9.5675, 12.7882], [5.9758, -3.3877, 14.9141], [6.0378, -8.9058, 6.3772], [7.167, -11.0047, 8.5227], [7.1967, -5.4879, 8.4963], [1.1914, 4.8254, 6.3879], [1.1945, -0.7233, 14.9147], [2.3948, 5.4558, 8.5169], [2.386, -5.4444, 8.5237], [1.1857, 0.7303, 10.6442], [1.1978, 3.3956, 10.6507], [2.3879, 1.3355, 12.7822], [2.3717, -1.3296, 4.2699], [3.584, -3.3879, 2.1305], [3.584, -8.952, 10.6523], [4.7731, -2.7718, 4.2659], [4.7819, -5.4444, 12.781], [3.5833, -7.51, 6.3916], [3.5732, -4.8264, 6.3902], [4.7747, -6.8918, 8.5214], [4.7844, -1.3388, 8.5213], [1.1932, -2.0567, 2.1296], [0.0024, 4.1093, 8.516], [1.1952, -6.1736, 6.3914], [0.0014, 0.0017, 12.789], [8.3602, -6.1634, 2.1169], [7.1664, 0.0017, 8.5157], [8.3626, -10.3066, 6.3915], [7.1725, -4.1159, 12.7852], [1.2112, 2.0549, 6.3954], [-0.0168, 0.0221, 4.264], [1.1884, -2.0531, 10.6452], [-0.0047, -4.116, 8.5196], [3.5957, -2.048, 14.9122], [2.3879, -4.1206, 12.7861], [3.584, 2.0626, 10.6524], [2.3986, -0.006, 8.5242], [5.9746, -10.2843, 10.6533], [4.7756, -4.1123, 0.0014], [5.9566, -6.1724, 6.3877], [4.7694, -8.2335, 4.2588], [8.3626, -2.0703, 6.3914], [7.1655, -4.1183, 4.2668], [8.365, -6.1633, 10.6661], [7.1849, -8.2052, 8.5188], [3.5839, -6.1725, 10.6524], [2.3876, -8.2239, 8.5232], [3.5722, -2.0481, 6.3926], [2.3923, -4.1124, 4.2595], [5.9727, -6.1735, 14.9134], [4.7803, 0.0036, 4.2596], [5.9795, -2.0531, 10.6596], [4.78, -4.1204, 8.5187]]}}, {"defect": "Ti vacancy", "stoichiometric": {"effective formation energy, eV": {"r²SCAN": 2.61, "PBEsol": 2.54, "RPBE": 2.31}, "log10 of its share of the sites at 400 °C": {"r²SCAN": -17.7, "PBEsol": -17.5, "RPBE": -15.7}}, "0.2 at.% more Si": {"effective formation energy, eV": {"r²SCAN": 0.47, "PBEsol": 0.65, "RPBE": 0.44}, "log10 of its share of the sites at 400 °C": {"r²SCAN": -5.7, "PBEsol": -7.1, "RPBE": -5.6}}, "0.2 at.% more Ti": {"effective formation energy, eV": {"r²SCAN": 4.17, "PBEsol": 4.22, "RPBE": 3.85}, "log10 of its share of the sites at 400 °C": {"r²SCAN": -26.8, "PBEsol": -27.2, "RPBE": -24.4}}, "r²SCAN relaxation volume": -3.3, "in r²SCAN": {"parts": [{"part": "Ti vacancy", "neighbours": {"Si": "4 at 2.42, 4 at 2.73, 2 at 2.79"}, "neighbours in the perfect cell": {"Si": "4 at 2.55, 4 at 2.74, 2 at 2.78"}, "neighbours' mean Bader charges": {"Si": -0.49}}]}, "structure": {"elements, in order": "Si64Ti31", "positions": [[8.3579, -7.5208, 6.4045], [8.3579, -4.8205, 6.3785], [0.002, 1.3261, 8.5236], [0.0893, 6.8159, 8.5979], [8.3603, -11.6265, 10.6559], [8.3603, -8.9423, 10.6489], [-0.0022, -2.7753, 12.7827], [0.0021, 2.7944, 12.7793], [5.9733, -3.3945, 6.3915], [5.9732, -0.7266, 6.3914], [7.1772, -2.7745, 8.5156], [7.1627, -13.6719, 8.5256], [5.9557, -7.5094, 10.6532], [5.9909, -4.8316, 10.6533], [7.1628, -6.8973, 12.7789], [7.1773, -9.5669, 4.2673], [8.3747, -3.3995, 10.6346], [8.3745, -8.9412, 2.1484], [0.0894, -2.7025, 4.1859], [0.002, 2.7877, 4.2593], [8.3711, -7.5089, 14.9164], [8.3712, -13.0603, 6.3882], [0.002, -6.908, 8.5254], [-0.0022, -1.3385, 8.5221], [1.1944, 0.7351, 2.1304], [1.1945, -4.8545, 10.6524], [2.3871, 1.3192, 4.2573], [2.3914, -1.3385, 12.7828], [1.1818, -3.3768, 6.3902], [1.2075, -0.7374, 6.3903], [2.3914, -2.7752, 8.5221], [2.3873, 2.7945, 8.5254], [3.5753, 0.7188, 6.3883], [3.5754, -4.8326, 14.9165], [4.7837, 1.3305, 8.5257], [4.7696, -9.5668, 8.5155], [3.5862, -3.3989, 10.6488], [3.5861, -0.7147, 10.6559], [4.7753, -2.7777, 12.7789], [4.7752, -5.4554, 4.2588], [5.9907, 0.7182, 10.6514], [5.9558, -4.8318, 2.1295], [7.1713, -6.8861, 4.2588], [7.1712, -9.5637, 12.779], [5.9734, -3.3872, 14.9133], [5.9734, -8.9469, 6.3914], [7.1712, -11.0054, 8.5259], [7.1714, -5.4552, 8.524], [1.2076, 4.8511, 6.3929], [1.1818, -0.7373, 14.9148], [2.3, 5.5257, 8.5978], [2.3873, -5.4398, 8.5234], [1.1947, 0.7408, 10.6524], [1.1948, 3.3795, 10.6524], [2.3874, 1.3261, 12.7812], [2.3001, -1.4114, 4.1858], [3.572, -3.3997, 2.1484], [3.5721, -8.9418, 10.6343], [4.7694, -2.7746, 4.2674], [4.7838, -5.4443, 12.7789], [3.5888, -7.5209, 6.3785], [3.5887, -4.8206, 6.4044], [4.7753, -6.8859, 8.5241], [4.7753, -1.336, 8.5259], [-0.005, 4.0794, 8.4987], [1.1999, -6.1707, 6.3914], [-0.0059, -0.0053, 12.7756], [8.3635, -6.1638, 2.1279], [7.1905, -0.022, 8.5298], [8.3728, -10.2926, 6.3847], [7.1907, -4.0917, 12.7748], [1.1894, 2.0568, 6.3914], [-0.005, 0.0345, 4.2844], [1.1946, -2.0569, 10.6524], [-0.0061, -4.1085, 8.5292], [3.5737, -2.065, 14.9202], [2.3953, -4.1085, 12.7756], [3.5829, 2.0501, 10.6498], [2.3952, -0.0052, 8.5292], [5.9543, -10.2845, 10.6524], [4.756, -4.0917, 0.008], [5.9733, -6.1707, 6.3914], [4.7796, -8.2249, 4.2571], [8.3729, -2.0488, 6.3984], [7.167, -4.1165, 4.2572], [8.3637, -6.1773, 10.6549], [7.1671, -8.2249, 8.5258], [3.5828, -6.1639, 10.6549], [2.3944, -8.1929, 8.4987], [3.5736, -2.0489, 6.3847], [2.3944, -4.1484, 4.2843], [5.9733, -6.1708, 14.9133], [4.7558, -0.0222, 4.2528], [5.9923, -2.0568, 10.6524], [4.7795, -4.1164, 8.5257]]}}, {"defect": "Si on Ti's site", "stoichiometric": {"effective formation energy, eV": {"r²SCAN": 3.21, "PBEsol": 2.83, "RPBE": 2.8}, "log10 of its share of the sites at 400 °C": {"r²SCAN": -20.7, "PBEsol": -18.2, "RPBE": -17.8}}, "0.2 at.% more Si": {"effective formation energy, eV": {"r²SCAN": 0.0, "PBEsol": 0.0, "RPBE": 0.0}, "log10 of its share of the sites at 400 °C": {"r²SCAN": -2.7, "PBEsol": -2.7, "RPBE": -2.7}}, "0.2 at.% more Ti": {"effective formation energy, eV": {"r²SCAN": 5.56, "PBEsol": 5.35, "RPBE": 5.11}, "log10 of its share of the sites at 400 °C": {"r²SCAN": -34.3, "PBEsol": -32.8, "RPBE": -31.0}}, "r²SCAN relaxation volume": 1.2, "note": "It has an unstable vibration, of 0.44i THz, and so may not be a minimum, though that counts here as a soft, stable one.", "in r²SCAN": {"parts": [{"part": "Si on Ti's site", "neighbours": {"Si": "1 at 2.44, 2 at 2.49, 1 at 2.63, 1 at 2.65, 1 at 2.69, 1 at 2.79", "Ti": "1 at 2.78, 1 at 2.86"}, "Bader charge": -0.06, "Bader volume": 14.9}]}, "structure": {"elements, in order": "Si65Ti31", "positions": [[8.3715, -7.5219, 6.3762], [8.3576, -4.8418, 6.3788], [0.0014, 1.3203, 8.5147], [0.0027, 6.8424, 8.5227], [8.3516, -11.6179, 10.6506], [8.3561, -8.9383, 10.6476], [-0.0051, -2.7713, 12.7716], [0.0049, 2.7773, 12.7747], [5.9717, -3.4075, 6.3898], [5.9743, -0.7353, 6.3926], [7.1637, -2.7894, 8.5029], [7.1578, -13.6614, 8.5178], [5.981, -7.4892, 10.6557], [5.9865, -4.8333, 10.6493], [7.1692, -6.8916, 12.782], [7.1665, -9.5666, 4.2808], [8.3383, -3.4582, 10.6126], [8.2552, -8.8668, 2.1577], [0.0485, -2.8085, 4.242], [0.005, 2.7936, 4.2622], [8.3644, -7.5102, 14.9057], [8.3707, -13.0627, 6.3847], [-0.0174, -6.8982, 8.5073], [-0.0111, -1.3412, 8.525], [1.1944, 0.9902, 2.1355], [1.1947, -4.755, 10.6515], [2.4116, 1.3473, 4.2806], [2.3971, -1.338, 12.7832], [1.1949, -3.3767, 6.4056], [1.1891, -0.7373, 6.396], [2.3931, -2.7748, 8.5326], [2.3897, 2.7728, 8.5252], [3.5846, 0.7206, 6.4039], [3.5757, -4.8298, 14.9163], [4.7813, 1.3333, 8.523], [4.7738, -9.5741, 8.5055], [3.5966, -3.3895, 10.6515], [3.5915, -0.7127, 10.6596], [4.7779, -2.7744, 12.7774], [4.7761, -5.4523, 4.2633], [5.9662, 0.737, 10.6488], [5.9593, -4.834, 2.1301], [7.1699, -6.8818, 4.2551], [7.169, -9.5614, 12.7727], [5.9736, -3.3884, 14.9109], [5.9711, -8.9444, 6.393], [7.1683, -11.0054, 8.5244], [7.1664, -5.4549, 8.5168], [1.1954, 4.8489, 6.372], [1.1949, -0.7419, 14.9185], [2.3261, 5.4205, 8.5364], [2.3827, -5.4391, 8.5196], [1.1954, 0.7385, 10.6523], [1.1971, 3.3307, 10.6449], [2.3884, 1.3244, 12.79], [2.4167, -1.3322, 4.2968], [3.6057, -3.4606, 2.1521], [3.6928, -8.869, 10.6345], [4.7771, -2.7848, 4.2744], [4.7916, -5.4295, 12.7853], [3.5692, -7.5258, 6.411], [3.5831, -4.8413, 6.3977], [4.7734, -6.8867, 8.5279], [4.779, -1.3352, 8.5346], [1.1868, -1.4922, 2.1908], [-0.0048, 4.0773, 8.4916], [1.1939, -6.169, 6.3902], [-0.002, -0.0094, 12.7782], [8.363, -6.1528, 2.1244], [7.1755, -0.0096, 8.5173], [8.3754, -10.2912, 6.3841], [7.1943, -4.0911, 12.7711], [1.193, 2.0609, 6.3934], [0.029, 0.0041, 4.2248], [1.1953, -2.0387, 10.6523], [-0.0106, -4.1044, 8.5251], [3.5713, -2.0664, 14.9186], [2.4009, -4.1009, 12.7761], [3.5821, 2.0431, 10.6536], [2.3934, -0.0116, 8.5283], [5.9402, -10.285, 10.6514], [4.7565, -4.0954, 0.005], [5.9697, -6.1829, 6.3909], [4.7783, -8.221, 4.2689], [8.3635, -2.0611, 6.383], [7.1692, -4.1161, 4.2575], [8.3655, -6.1822, 10.648], [7.1666, -8.2238, 8.5158], [3.5838, -6.1522, 10.6589], [2.3576, -8.2352, 8.5723], [3.5849, -2.0616, 6.404], [2.3903, -4.136, 4.2773], [5.974, -6.1734, 14.9131], [4.7768, -0.0011, 4.2692], [6.0088, -2.0578, 10.6526], [4.7739, -4.1193, 8.5214]]}}, {"defect": "Ti on Si's site", "stoichiometric": {"effective formation energy, eV": {"r²SCAN": 2.35, "PBEsol": 2.53, "RPBE": 2.31}, "log10 of its share of the sites at 400 °C": {"r²SCAN": -16.4, "PBEsol": -17.3, "RPBE": -15.9}}, "0.2 at.% more Si": {"effective formation energy, eV": {"r²SCAN": 5.56, "PBEsol": 5.35, "RPBE": 5.11}, "log10 of its share of the sites at 400 °C": {"r²SCAN": -34.3, "PBEsol": -32.8, "RPBE": -31.0}}, "0.2 at.% more Ti": {"effective formation energy, eV": {"r²SCAN": 0.0, "PBEsol": 0.0, "RPBE": 0.0}, "log10 of its share of the sites at 400 °C": {"r²SCAN": -2.7, "PBEsol": -2.7, "RPBE": -2.7}}, "r²SCAN relaxation volume": 6.5, "in r²SCAN": {"parts": [{"part": "Ti on Si's site", "neighbours": {"Si": "2 at 2.60, 2 at 2.70, 1 at 2.75, 2 at 3.03, 2 at 3.21", "Ti": "2 at 2.62, 1 at 2.75, 2 at 2.83"}, "Bader charge": 1.0, "Bader volume": 11.0}]}, "structure": {"elements, in order": "Si63Ti33", "positions": [[8.3628, -4.8828, 6.3913], [-0.0083, 1.3703, 8.5762], [-0.0042, 6.895, 8.5072], [8.3662, -11.6096, 10.6526], [8.3749, -8.9378, 10.6864], [0.0079, -2.773, 12.7772], [0.0097, 2.7806, 12.7954], [5.9792, -3.4075, 6.3984], [5.9741, -0.7237, 6.395], [7.1601, -2.7729, 8.5275], [7.1583, -13.6747, 8.5093], [5.9636, -7.4814, 10.6935], [5.9783, -4.826, 10.6572], [7.1704, -6.8884, 12.8032], [7.2161, -9.5062, 4.2947], [8.3588, -3.3819, 10.6519], [8.3502, -8.9379, 2.0965], [0.0185, -2.7916, 4.2394], [-0.0312, 2.7092, 4.2786], [8.3627, -7.5253, 14.9134], [8.3625, -13.087, 6.3914], [-0.0024, -6.8883, 8.5017], [-0.0485, -1.2785, 8.4883], [1.2046, 0.7461, 2.0896], [1.1898, -4.826, 10.6472], [2.3939, 1.3285, 4.2452], [2.3873, -1.3399, 12.7789], [1.2115, -3.3841, 6.3853], [1.1708, -0.7076, 6.3504], [2.3951, -2.786, 8.5223], [2.3786, 2.7709, 8.5431], [3.5753, 0.7149, 6.3899], [3.5695, -4.8431, 14.922], [4.769, 1.3335, 8.5196], [4.7745, -9.5679, 8.5313], [3.584, -3.3917, 10.6523], [3.584, -0.7142, 10.6524], [4.7728, -2.786, 12.7822], [4.7895, -5.4568, 4.24], [5.9786, 0.729, 10.6508], [5.9754, -4.8213, 2.1211], [7.1765, -6.8576, 4.2071], [7.1721, -9.5604, 12.7976], [5.9563, -3.384, 14.9193], [5.9974, -8.9348, 6.4321], [7.1493, -11.0193, 8.5433], [7.1995, -5.5183, 8.504], [1.1888, 4.8203, 6.3843], [1.1938, -0.7237, 14.9097], [2.3873, 5.4506, 8.5093], [2.3887, -5.4434, 8.5144], [1.1894, 0.729, 10.6541], [1.1925, 3.4063, 10.6617], [2.3991, 1.3335, 12.7853], [2.3936, -1.3402, 4.2513], [3.584, -3.3845, 2.1305], [3.584, -8.9285, 10.6523], [4.7807, -2.7772, 4.2734], [4.7793, -5.4434, 12.7901], [3.5929, -7.5128, 6.3931], [3.5985, -4.8431, 6.3828], [4.7743, -6.8991, 8.5376], [4.7806, -1.3399, 8.5258], [1.1946, -2.0456, 2.1154], [-0.0007, 4.1284, 8.5277], [1.1992, -6.1761, 6.3869], [0.0093, 0.0069, 12.7931], [8.3687, -6.1529, 2.0918], [7.1586, 0.0069, 8.5117], [8.3626, -10.3892, 6.3914], [7.1718, -4.0964, 12.7918], [1.2258, 2.0619, 6.4052], [0.0362, -0.0057, 4.1622], [1.1893, -2.0442, 10.635], [-0.0039, -4.0965, 8.5128], [3.595, -2.049, 14.9114], [2.3852, -4.1214, 12.7801], [3.584, 2.0623, 10.6524], [2.3872, -0.0083, 8.5225], [5.9733, -10.2732, 10.6673], [4.7684, -4.1166, 0.0027], [5.9424, -6.1658, 6.3777], [4.7806, -8.2361, 4.2602], [8.3627, -2.0831, 6.3914], [7.1687, -4.0995, 4.2551], [8.3565, -6.1529, 10.6911], [7.1317, -8.2331, 8.6206], [3.584, -6.1545, 10.6523], [2.3875, -8.2288, 8.5106], [3.573, -2.049, 6.3933], [2.3996, -4.1166, 4.2582], [5.9686, -6.1761, 14.9178], [4.7804, -0.0012, 4.2722], [5.9786, -2.0443, 10.6696], [4.7827, -4.1213, 8.5245], [8.3633, -7.6353, 6.3917]]}}, {"defect": "Si interstitial", "stoichiometric": {"effective formation energy, eV": {"r²SCAN": 2.34, "PBEsol": 2.48, "RPBE": 2.32}, "log10 of its share of the sites at 400 °C": {"r²SCAN": -16.1, "PBEsol": -17.3, "RPBE": -16.0}}, "0.2 at.% more Si": {"effective formation energy, eV": {"r²SCAN": 1.27, "PBEsol": 1.53, "RPBE": 1.38}, "log10 of its share of the sites at 400 °C": {"r²SCAN": -10.1, "PBEsol": -12.1, "RPBE": -11.0}}, "0.2 at.% more Ti": {"effective formation energy, eV": {"r²SCAN": 3.12, "PBEsol": 3.32, "RPBE": 3.09}, "log10 of its share of the sites at 400 °C": {"r²SCAN": -20.7, "PBEsol": -22.2, "RPBE": -20.4}}, "r²SCAN relaxation volume": 17.8, "in r²SCAN": {"parts": [{"part": "Si interstitial", "neighbours": {"Si": "3 at 2.25, 1 at 2.40", "Ti": "1 at 2.46, 1 at 2.59, 1 at 2.62, 1 at 2.72"}, "Bader charge": -0.82, "Bader volume": 15.3}], "dumbbell": "Si and Si share Si's site, 2.25 Å apart.", "other atoms far off any site, with that distance": [["Si", 1.21]]}, "structure": {"elements, in order": "Si65Ti32", "positions": [[8.3626, -4.8193, 6.3913], [0.1823, 1.6455, 8.7391], [-0.0037, 6.9019, 8.5215], [8.3674, -11.605, 10.6535], [8.3428, -8.905, 10.6553], [0.0026, -2.7777, 12.7806], [0.0081, 2.7682, 12.7887], [5.98, -3.3723, 6.4006], [5.9804, -0.7234, 6.385], [7.1654, -2.7775, 8.524], [7.1601, -13.6872, 8.5162], [5.9828, -7.4969, 10.6328], [5.9708, -4.8319, 10.6456], [7.166, -6.8991, 12.7897], [7.2294, -9.725, 4.1524], [8.3579, -3.3772, 10.6513], [8.3825, -8.9053, 2.1279], [0.0321, -2.8081, 4.2549], [-0.0092, 2.7689, 4.2798], [8.3627, -7.5142, 14.9134], [8.3627, -13.0942, 6.3915], [0.0019, -6.8992, 8.5152], [-0.0622, -1.4984, 8.6317], [1.1854, 0.7306, 2.1503], [1.1974, -4.8322, 10.6594], [2.4053, 1.3422, 4.2637], [2.3923, -1.3226, 12.7893], [1.2047, -3.4521, 6.4092], [1.4592, -0.9485, 6.2527], [2.4015, -2.7952, 8.5364], [2.4489, 2.8329, 8.5266], [3.6124, 0.7237, 6.3867], [3.6035, -4.843, 14.901], [4.7708, 1.3418, 8.5164], [4.6897, -9.5942, 8.6044], [3.5842, -3.3958, 10.6523], [3.5839, -0.7161, 10.6523], [4.7667, -2.7952, 12.7684], [4.7192, -5.395, 4.256], [5.9491, 0.6787, 10.6105], [5.9704, -4.81, 2.1235], [6.9863, -6.5829, 4.0444], [7.1716, -9.5534, 12.7832], [5.9632, -3.4519, 14.8958], [5.7103, -9.176, 6.529], [7.1359, -11.036, 8.5282], [7.1772, -5.4587, 8.5031], [1.1882, 4.8557, 6.3821], [1.1877, -0.7235, 14.9198], [2.3748, 5.4513, 8.5286], [2.3807, -5.4568, 8.5302], [1.219, 0.6785, 10.6944], [1.1974, 3.4179, 10.6594], [2.3972, 1.342, 12.7884], [2.4792, -1.3672, 4.1777], [3.584, -3.3751, 2.1305], [3.5843, -8.8897, 10.6522], [4.7935, -2.7766, 4.2541], [4.7874, -5.4568, 12.7746], [3.5557, -7.5042, 6.3961], [3.5645, -4.8431, 6.4038], [4.763, -6.8855, 8.5193], [4.7759, -1.3227, 8.5155], [9.3005, -7.9625, 7.019], [7.4275, -7.9608, 5.7661], [1.1936, -2.0536, 2.1248], [0.0025, 4.1701, 8.5183], [1.1914, -6.1798, 6.3928], [-0.0002, 0.0014, 12.7888], [8.3848, -6.1476, 2.0969], [7.1682, 0.0014, 8.5161], [8.3627, -10.3284, 6.3916], [7.176, -4.1292, 12.7819], [1.259, 2.1074, 6.4032], [0.0051, -0.0064, 4.3218], [1.2064, -2.0521, 10.6678], [-0.0079, -4.1295, 8.523], [3.5476, -2.093, 14.914], [2.3913, -4.1119, 12.7841], [3.5839, 2.0673, 10.6523], [2.3705, 0.0052, 8.511], [5.9743, -10.2812, 10.658], [4.7764, -4.1128, 0.0029], [5.9088, -6.1204, 6.3797], [4.7972, -8.2224, 4.2716], [8.3626, -2.0583, 6.3913], [7.1654, -4.0578, 4.2643], [8.3406, -6.1474, 10.6863], [7.1632, -8.2339, 8.4611], [3.584, -6.1681, 10.6524], [2.3736, -8.2191, 8.533], [3.6208, -2.0932, 6.3907], [2.3916, -4.1129, 4.2582], [5.9766, -6.1797, 14.9121], [4.7945, 0.0085, 4.2499], [5.9619, -2.0519, 10.6372], [4.7769, -4.1121, 8.5206]]}}, {"defect": "Si interstitial", "stoichiometric": {"effective formation energy, eV": {"r²SCAN": 2.37, "PBEsol": 2.55, "RPBE": 2.37}, "log10 of its share of the sites at 400 °C": {"r²SCAN": -16.2, "PBEsol": -17.7, "RPBE": -16.3}}, "0.2 at.% more Si": {"effective formation energy, eV": {"r²SCAN": 1.3, "PBEsol": 1.6, "RPBE": 1.44}, "log10 of its share of the sites at 400 °C": {"r²SCAN": -10.2, "PBEsol": -12.5, "RPBE": -11.3}}, "0.2 at.% more Ti": {"effective formation energy, eV": {"r²SCAN": 3.15, "PBEsol": 3.39, "RPBE": 3.14}, "log10 of its share of the sites at 400 °C": {"r²SCAN": -20.8, "PBEsol": -22.5, "RPBE": -20.7}}, "r²SCAN relaxation volume": 18.6, "in r²SCAN": {"parts": [{"part": "Si interstitial", "neighbours": {"Si": "2 at 2.25, 2 at 2.28", "Ti": "2 at 2.55, 2 at 2.76, 1 at 2.78"}, "Bader charge": -0.79, "Bader volume": 15.3}], "other atoms far off any site, with that distance": [["Si", 0.87], ["Si", 0.87]]}}, {"defect": "Ti interstitial", "stoichiometric": {"effective formation energy, eV": {"r²SCAN": 3.8, "PBEsol": 4.09, "RPBE": 3.8}, "log10 of its share of the sites at 400 °C": {"r²SCAN": -26.7, "PBEsol": -28.6, "RPBE": -26.6}}, "0.2 at.% more Si": {"effective formation energy, eV": {"r²SCAN": 5.94, "PBEsol": 5.97, "RPBE": 5.67}, "log10 of its share of the sites at 400 °C": {"r²SCAN": -38.7, "PBEsol": -38.9, "RPBE": -36.6}}, "0.2 at.% more Ti": {"effective formation energy, eV": {"r²SCAN": 2.24, "PBEsol": 2.4, "RPBE": 2.26}, "log10 of its share of the sites at 400 °C": {"r²SCAN": -17.6, "PBEsol": -18.8, "RPBE": -17.8}}, "r²SCAN relaxation volume": 22.8, "in r²SCAN": {"parts": [{"part": "Ti interstitial", "neighbours": {"Si": "2 at 2.39, 2 at 2.67, 2 at 2.69", "Ti": "2 at 2.50"}, "Bader charge": 0.9, "Bader volume": 10.8}], "dumbbell": "Ti and Si share Si's site, 2.39 Å apart.", "other atoms far off any site, with that distance": [["Si", 1.2], ["Si", 1.2]]}, "structure": {"elements, in order": "Si64Ti33", "positions": [[8.334, -4.8424, 6.4407], [0.1671, 1.6104, 8.7347], [-0.0036, 6.8927, 8.5166], [8.3772, -11.6125, 10.6651], [8.3483, -8.9127, 10.6704], [-0.0022, -2.8032, 12.7964], [-0.006, 2.7694, 12.7917], [5.9754, -3.3463, 6.4159], [5.9795, -0.7126, 6.3824], [7.1768, -2.7659, 8.5275], [7.1826, -13.7135, 8.5037], [5.9843, -7.4942, 10.6458], [5.977, -4.8359, 10.6576], [7.1654, -6.8957, 12.7892], [7.1968, -9.556, 4.2115], [8.3539, -3.405, 10.6467], [8.3695, -8.9253, 2.1192], [-0.0019, -2.8245, 4.2364], [0.005, 2.7264, 4.2615], [8.3654, -7.5028, 14.9069], [8.3576, -13.0745, 6.3867], [-0.0108, -6.9044, 8.5284], [-0.0764, -1.5125, 8.6398], [1.2102, 0.7208, 2.1157], [1.1798, -4.8497, 10.6653], [2.4239, 1.3208, 4.262], [2.3704, -1.3431, 12.8024], [1.1745, -3.4415, 6.4106], [1.4728, -0.9593, 6.248], [2.386, -2.8121, 8.5346], [2.4472, 2.8283, 8.5349], [3.6154, 0.7196, 6.3796], [3.6031, -4.8277, 14.8937], [4.7569, 1.3822, 8.486], [4.7936, -9.5488, 8.5089], [3.5774, -3.4133, 10.6668], [3.5263, -0.7716, 10.6392], [4.7757, -2.7859, 12.7838], [4.5008, -5.2116, 4.4042], [5.8063, 0.4463, 10.4394], [6.05, -4.6584, 2.0124], [6.2835, -6.3729, 3.6377], [7.1731, -9.5516, 12.7874], [5.9757, -3.3677, 14.8997], [5.9684, -8.8973, 6.3909], [7.1536, -11.0137, 8.5091], [7.1613, -5.4732, 8.533], [1.1976, 4.8425, 6.3903], [1.1817, -0.7233, 14.9218], [2.3961, 5.47, 8.5074], [2.3441, -5.4902, 8.564], [1.2166, 0.6746, 10.6882], [1.1995, 3.3999, 10.6581], [2.3582, 1.3371, 12.7946], [2.5169, -1.3572, 4.1634], [3.5875, -3.3588, 2.1176], [3.6294, -8.9083, 10.6102], [4.799, -2.7295, 4.2417], [4.7917, -5.4477, 12.7743], [3.5496, -7.4915, 6.3903], [3.4566, -4.8138, 6.4888], [4.7634, -6.8918, 8.5366], [4.7741, -1.3431, 8.516], [9.2473, -8.0256, 7.0145], [1.1998, -2.0577, 2.117], [0.0099, 4.1564, 8.5226], [1.1731, -6.1882, 6.4037], [-0.0058, -0.0067, 12.7921], [8.3467, -6.1876, 2.1418], [7.1847, -0.0055, 8.4878], [8.3751, -10.3084, 6.3653], [7.1704, -4.0939, 12.7848], [1.2344, 2.0726, 6.4025], [0.1465, -0.1149, 4.2441], [1.1949, -2.0726, 10.6752], [-0.0097, -4.1344, 8.5289], [3.599, -2.0376, 14.9059], [2.3744, -4.1333, 12.7902], [3.6073, 2.0552, 10.6767], [2.3661, 0.0015, 8.4974], [5.9832, -10.2642, 10.6452], [4.7787, -4.0983, -0.023], [5.8268, -6.0559, 6.4082], [4.7392, -8.2434, 4.2499], [8.3603, -2.077, 6.3894], [7.1556, -4.0901, 4.287], [8.346, -6.1654, 10.6864], [7.1841, -8.2109, 8.5104], [3.5891, -6.1733, 10.6575], [2.3843, -8.2252, 8.5167], [3.6223, -2.0914, 6.3949], [2.3513, -4.0795, 4.2573], [5.9792, -6.1641, 14.9039], [4.8003, 0.0173, 4.2486], [5.9636, -2.0996, 10.6516], [4.7737, -4.1132, 8.5353], [7.7653, -7.1991, 5.3262]]}}], "run_times": ["r²SCAN relaxation of the crystal, and its stresses in each functional, in our DFT code (6 atoms): 114 s on 16 vCPUs (AMD EPYC).", "r²SCAN relaxation in our DFT code, 11 runs (95 to 97 atoms): 7 to 19 s each on one H200.", "r²SCAN single point, with a search for lower electronic states, in our DFT code, 8 runs (95 to 97 atoms): 14 to 22 s each on one H200.", "PBEsol single point, with a search for lower electronic states, in our DFT code, 8 runs (95 to 97 atoms): 13 to 28 s each on one H200.", "RPBE single point, with a search for lower electronic states, in our DFT code, 8 runs (95 to 97 atoms): 14 to 22 s each on one H200.", "r²SCAN vibrations in our DFT code, 8 runs (95 to 97 atoms): 12 to 496 s each on one H200.", "search for forms on a learned potential, 6 runs (95 to 97 atoms): 30 to 192 s each on 16 vCPUs (AMD EPYC, Intel Xeon).", "r²SCAN single points on proposed structures in our DFT code, 5 runs (95 to 97 atoms): 7 to 14 s each on one H200.", "r²SCAN single points on proposed structures in our DFT code (96 atoms): 21 s on 16 vCPUs (AMD EPYC)."]}